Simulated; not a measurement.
{"property": "local vibrational modes of a defect", "host": "SiGe, ordered as zinc blende (the real alloy is random)", "formula": "SiGe", "defect": "an interstitial F paired with an interstitial O", "symbol": "F_i–O_i", "charge": "-1", "space_group_of_the_host": "F-43m", "series": ["Local modes of an interstitial O paired with another defect, in SiGe, ordered as zinc blende (the real alloy is random)", "Local modes of F_i–O_i in SiGe, ordered as zinc blende (the real alloy is random), by charge", "Local modes of F_i–O_i(-1) across hosts"], "method": "Every value is calculated by DFT, and not measured, in the plane-wave PAW program VASP 6.6.1, and is in the meta-GGA r²SCAN unless it's under another method's name. The cell has 64 sites, on the lattice of r²SCAN in our DFT code, with a shifted 2×2×2 k-mesh, a cutoff of 500 eV and the PAW files F_GW_new, Ge_d, O_GW_new and Si. Its charge has a uniform background, and its forces no correction for that. Each run began with a rough one in PBEsol, from neutral atoms, whose mismatch in charge can set off a BRMIX warning there. The form and spin that it starts from were the lowest at this charge in HSE06, in a search of many sites, shapes and spins in our DFT code, on an earlier build, in which this charge is stable for some Fermi levels. That leaves out states whose carrier spreads into the host's bands. Such a search misses a lower form in about 4% of cases. r²SCAN relaxed that start, and moved each light atom (O#2 and F#1) by ±0.02 Å along three axes. The other force constants began as the perfect supercell's in r²SCAN, with guessed springs for new bonds. Those that a local mode needs were then calculated, by further moves along it, until at least 95% of it lay along calculated moves. That analysis is by our own code. To compare methods, r²SCAN, the screened hybrid HSE06 and the GGAs PBEsol and RPBE were each set to relax the defect in a cell of 64 sites with one k-point, and to move it there along the highest of those modes, up to three (only the highest of a degenerate set), allowing for a small change in their shape. All keep that one lattice. Each method's own would change its values. There is no dispersion term, spin–orbit coupling, temperature or zero-point expansion of the lattice.", "lab_check": "For modes of heavier atoms, r²SCAN passed a check against 45 measured lines in semiconductors, with none in an oxide. It found no mode for one. Its harmonic values of the rest were 2.0% off on average and 9% at worst, and its changes between defects in one host were 8% off, with the right sign in 269 of the 270 that were over 3%. HSE06 was about 2% off, and PBEsol and RPBE 3 to 4% too low. Over both H and heavier atoms, 45 isotope shifts were 4.6% off. Most of the measured lines were read in abstracts, reviews and tables, and no mode in a gap of the host's bands was among them.", "known_error": "No larger cell was tried in this host. In silicon, a cell of this size with this k-mesh mostly gave wavenumbers up to 3% lower than one of 216 sites, and another structure for H beside Pt or Ag. Harder PAW files at 950 eV changed 115 defects' modes by 0.5% on average and 7% at most. Moving every atom changed three defects' by at most 0.2%. A mode near a band's edge can count as local in one cell and not in another, and one can be missed if it's weakly localised, above all in a gap, or if it lies mostly on a displaced neighbour. Under 1,000 cm⁻¹ HSE06's values, which come from its forces, are now and then rough. ", "definitions": "A local mode here lies outside the perfect crystal's phonon bands (over 1% above their top, or in a gap and 2.5% clear of them), and has at least 30% of its kinetic energy on the light atoms and their neighbours. The defect's other atoms may have modes of their own, which are given apart, and only where they were calculated and lie over 2% above the bands. The point group is that of the atoms within about 3 Å of the defect, to 0.05 Å. Modes that it makes degenerate are given as one, at their mean, since the cell's shape and its k-points can split them, and can lower the point group too. Wavenumbers are harmonic unless they're called anharmonic, and are for each element's commonest isotope. Whether a mode shows in infrared absorption or Raman scattering isn't calculated. A light atom's force constants and own wavenumbers are with every other atom held, along its three principal axes, and aren't lines of a spectrum. Its quartiles are those of the wavenumbers among which its kinetic energy along that axis is shared once all atoms move. Inside the host's bands these are rough, since they rest mostly on the perfect crystal's force constants, and are no sharp lines. A small v is a vacancy.", "notes": ["The perfect host's force constants were calculated with the PAW file Ge_d_GW in place of Ge_d.", "The calculated moves show that the defect has a further mode above the host's bands. It has no value here, as it lies mostly on other atoms, or wasn't calculated in full."], "structure_in_r²SCAN": {"shape": "One F lies between the sites, with 1 Si at 1.78 Å. One O lies between the sites, with 1 Si at 1.63 Å and 1 Ge at 1.81 Å. Those two atoms are 2.43 Å apart.", "point_group": "Cs", "atoms_Å": {"F#1": "0.000 0.000 0.000", "O#2": "0.755 0.754 -2.186", "Si#3": "1.171 1.169 -0.664", "Ge#4": "-0.475 -0.478 -2.676", "Ge#5": "-0.187 2.694 0.546", "Ge#6": "2.696 -0.190 0.545", "Ge#7": "2.613 2.610 -2.092"}, "largest_force_left_eV/Å": 0.009}, "electrons_in_r²SCAN": {"net_spin_μB": 0, "least_gap_within_one_spin_at_the_k_point_eV": 1.18, "energies_of_other_net_spins_above_it_unrelaxed_with_64_sites_and_one_k_point_eV": {"2 μB": 1.27}}, "top_of_the_host's_phonon_bands_in_r²SCAN": "416 cm⁻¹, from the force constants of a perfect cell of 216 sites.", "local_modes": [{"r²SCAN_wavenumber_cm⁻¹": 939, "degeneracy": 1, "lies": "126% above the host's phonon bands", "motion": "It mainly stretches Si#3–O#2.", "shares_of_its_kinetic_energy": {"O#2": 0.73, "Si#3": 0.26}, "moves_for_a_longest_of_1": {"O#2": "-0.41 -0.41 -0.82", "Si#3": "0.11 0.11 0.42", "Ge#4": "0.04 0.04 0.01"}, "changes_of_bonds_with_those_moves": {"O#2–Si#3": 1.42, "O#2–Ge#4": -0.83}, "direction_of_O#2's_move": "19° from a ⟨111⟩ direction", "isotopes_in_r²SCAN": [{"change": "¹⁸O in place of ¹⁶O at O#2", "wavenumber_cm⁻¹": 900, "shift_cm⁻¹": -38.8}, {"change": "³⁰Si in place of ²⁸Si at Si#3", "wavenumber_cm⁻¹": 931, "shift_cm⁻¹": -8.0}], "by_method_with_64_sites_and_one_k_point_cm⁻¹": {"r²SCAN": 945, "HSE06": 956, "PBEsol": 905, "RPBE": 901}, "methods'_range_as_%_of_their_mean": 5.8}, {"r²SCAN_wavenumber_cm⁻¹": 564, "degeneracy": 1, "lies": "36% above the host's phonon bands", "shares_of_its_kinetic_energy": {"O#2": 0.66, "Si#3": 0.17, "Ge#4": 0.12, "F#1": 0.03}, "moves_for_a_longest_of_1": {"F#1": "-0.07 -0.07 0.17", "O#2": "0.66 0.66 -0.35", "Si#3": "0.09 0.09 0.36", "Ge#4": "-0.14 -0.14 -0.04"}, "changes_of_bonds_with_those_moves": {"O#2–Si#3": 0.37, "O#2–Ge#4": 1.01, "F#1–Si#3": 0.14}, "direction_of_O#2's_move": "15° from a ⟨111⟩ direction", "isotopes_in_r²SCAN": [{"change": "¹⁸O in place of ¹⁶O at O#2", "wavenumber_cm⁻¹": 543, "shift_cm⁻¹": -21.0}], "by_method_with_64_sites_and_one_k_point_cm⁻¹": {"r²SCAN": 554, "HSE06": 562, "PBEsol": 524, "RPBE": 520}, "methods'_range_as_%_of_their_mean": 7.8}, {"r²SCAN_wavenumber_cm⁻¹": 460, "degeneracy": 1, "lies": "11% above the host's phonon bands", "motion": "It mainly stretches Si#3–F#1.", "shares_of_its_kinetic_energy": {"F#1": 0.49, "Si#3": 0.29, "O#2": 0.04}, "moves_for_a_longest_of_1": {"F#1": "-0.60 -0.60 0.54", "O#2": "0.01 0.01 -0.29", "Si#3": "0.27 0.26 -0.51", "Ge#4": "0.05 0.05 0.00", "Ge#5": "0.00 0.08 0.03", "Ge#6": "0.08 0.00 0.03", "Ge#7": "-0.04 -0.04 0.02"}, "changes_of_bonds_with_those_moves": {"O#2–Ge#4": -0.14, "F#1–Si#3": 1.53}, "direction_of_F#1's_move": "3° from a ⟨111⟩ direction", "isotopes_in_r²SCAN": [{"change": "¹⁸O in place of ¹⁶O at O#2", "wavenumber_cm⁻¹": 459, "shift_cm⁻¹": -0.9}, {"change": "³⁰Si in place of ²⁸Si at Si#3", "wavenumber_cm⁻¹": 456, "shift_cm⁻¹": -4.5}], "by_method_with_64_sites_and_one_k_point_cm⁻¹": {"r²SCAN": 462, "HSE06": 464, "PBEsol": 434, "RPBE": 422}, "methods'_range_as_%_of_their_mean": 9.5}, {"r²SCAN_wavenumber_cm⁻¹": 446, "degeneracy": 1, "lies": "7% above the host's phonon bands", "motion": "It's mostly a motion of other atoms, with under a tenth of its kinetic energy on O#2 and F#1.", "shares_of_its_kinetic_energy": {"Si#3": 0.75, "Ge#6": 0.07, "Ge#5": 0.07}, "moves_for_a_longest_of_1": {"F#1": "0.10 -0.11 0.01", "O#2": "0.12 -0.12 -0.01", "Si#3": "-0.71 0.70 -0.01", "Ge#5": "0.12 -0.12 -0.06", "Ge#6": "0.12 -0.12 0.07"}, "isotopes_in_r²SCAN": [{"change": "³⁰Si in place of ²⁸Si at Si#3", "wavenumber_cm⁻¹": 435, "shift_cm⁻¹": -10.9}]}, {"r²SCAN_wavenumber_cm⁻¹": 280, "degeneracy": 1, "lies": "in the gap between the host's phonon bands, from 244 to 345 cm⁻¹", "shares_of_its_kinetic_energy": {"F#1": 0.42, "Si#3": 0.32, "Ge#7": 0.11, "Ge#4": 0.03}, "moves_for_a_longest_of_1": {"F#1": "0.67 0.68 0.30", "O#2": "-0.02 -0.02 -0.18", "Si#3": "0.44 0.44 -0.36", "Ge#4": "-0.08 -0.08 -0.08", "Ge#5": "-0.05 -0.04 0.06", "Ge#6": "-0.04 -0.05 0.06", "Ge#7": "-0.15 -0.15 0.16"}, "direction_of_F#1's_move": "18° from a ⟨110⟩ direction", "isotopes_in_r²SCAN": [{"change": "³⁰Si in place of ²⁸Si at Si#3", "wavenumber_cm⁻¹": 277, "shift_cm⁻¹": -3.2}]}, {"r²SCAN_wavenumber_cm⁻¹": 253, "degeneracy": 1, "lies": "in the gap between the host's phonon bands, from 244 to 345 cm⁻¹", "shares_of_its_kinetic_energy": {"Ge#5": 0.22, "F#1": 0.2, "Ge#6": 0.11, "O#2": 0.04, "Ge#4": 0.04, "Si#3": 0.03}, "moves_for_a_longest_of_1": {"F#1": "-0.31 0.29 0.91", "O#2": "-0.16 0.00 0.46", "Si#3": "0.00 -0.01 0.29", "Ge#4": "0.14 0.17 -0.02", "Ge#5": "0.21 -0.41 -0.24", "Ge#6": "-0.23 0.24 -0.15"}, "changes_of_bonds_with_those_moves": {"O#2–Si#3": -0.12, "O#2–Ge#4": -0.18, "F#1–Si#3": 0.23}, "direction_of_F#1's_move": "25° from a ⟨100⟩ direction", "isotopes_in_r²SCAN": [{"change": "¹⁸O in place of ¹⁶O at O#2", "wavenumber_cm⁻¹": 252, "shift_cm⁻¹": -0.6}]}, {"r²SCAN_wavenumber_cm⁻¹": 252, "degeneracy": 1, "lies": "in the gap between the host's phonon bands, from 244 to 345 cm⁻¹", "shares_of_its_kinetic_energy": {"F#1": 0.39, "Ge#6": 0.15, "Ge#5": 0.05, "O#2": 0.03}, "moves_for_a_longest_of_1": {"F#1": "0.69 -0.70 0.19", "O#2": "0.18 -0.20 0.10", "Si#3": "-0.02 0.01 0.06", "Ge#4": "0.08 -0.01 0.00", "Ge#5": "0.09 0.14 0.06", "Ge#6": "-0.28 0.01 -0.14"}, "direction_of_F#1's_move": "11° from a ⟨110⟩ direction", "isotopes_in_r²SCAN": [{"change": "¹⁸O in place of ¹⁶O at O#2", "wavenumber_cm⁻¹": 252, "shift_cm⁻¹": -0.4}]}], "light_atoms_in_r²SCAN": [{"atom": "O#2", "neighbours_Å": {"Si#3": 1.632, "Ge#4": 1.808}, "angle_between_them_°": 127, "principal_axes": [{"axis": "0.44 0.44 0.78", "force_constant_eV/Å²": 40.2, "own_wavenumber_cm⁻¹": 827, "quartiles_cm⁻¹": [560, 940, 940]}, {"axis": "0.55 0.55 -0.63", "force_constant_eV/Å²": 13.6, "own_wavenumber_cm⁻¹": 480, "quartiles_cm⁻¹": [380, 560, 560]}, {"axis": "0.71 -0.71 0.00", "force_constant_eV/Å²": 1.48, "own_wavenumber_cm⁻¹": 159, "quartiles_cm⁻¹": [60, 150, 170]}]}, {"atom": "F#1", "neighbours_Å": {"Si#3": 1.783}, "principal_axes": [{"axis": "-0.62 -0.62 0.49", "force_constant_eV/Å²": 10.5, "own_wavenumber_cm⁻¹": 388, "quartiles_cm⁻¹": [280, 460, 460]}, {"axis": "0.34 0.35 0.87", "force_constant_eV/Å²": 5.63, "own_wavenumber_cm⁻¹": 284, "quartiles_cm⁻¹": [230, 250, 280]}, {"axis": "-0.71 0.71 0.00", "force_constant_eV/Å²": 3.51, "own_wavenumber_cm⁻¹": 224, "quartiles_cm⁻¹": [190, 240, 250]}]}], "bonds_by_method_with_64_sites_and_one_k_point_Å": {"O#2–Si#3": {"r²SCAN": 1.629, "HSE06": 1.627, "PBEsol": 1.642, "RPBE": 1.646}, "F#1–Si#3": {"r²SCAN": 1.779, "HSE06": 1.778, "PBEsol": 1.805, "RPBE": 1.834}}, "host_crystal": {"primitive_cell_Å": ["2.7734 -2.7734 0.0000", "-2.7734 0.0000 -2.7734", "2.7734 2.7734 0.0000"], "supercell_matrices": {"64 sites": [[2, 4, 2], [2, 0, 2], [2, 0, -2]]}}, "run_times": ["r²SCAN relaxation, force constants and local modes, in VASP, in the small cell, on a 2×2×2 k-mesh (66 atoms): 5,447 s on 32 vCPUs (Intel Xeon).", "r²SCAN relaxation and displacements, in VASP, in the small cell (66 atoms): 1,068 s on 16 vCPUs (Intel Xeon).", "HSE06 relaxation and displacements, in VASP, in the small cell (66 atoms): 2,938 s on 32 vCPUs (AMD EPYC).", "PBEsol relaxation and displacements, in VASP, in the small cell (66 atoms): 871 s on 16 vCPUs (Intel Xeon).", "RPBE relaxation and displacements, in VASP, in the small cell (66 atoms): 1,052 s on 16 vCPUs (AMD EPYC).", "r²SCAN single point at another spin, in VASP, in the small cell (66 atoms): 213 s on 16 vCPUs (AMD EPYC)."]}